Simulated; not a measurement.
{"series": "The ideal strength of wurtzite crystals in biaxial tension in (1 1 -2 0)", "what_changes": "the crystal", "about": "These values are gathered from the members' own records, and the series may have further members that aren't given here. A pair of members is compared in the methods that have both. The methods disagree on it if two put it in opposite orders, each by more than any stated margin, and it's otherwise too close to tell if one is within that margin. Signs are counted likewise. A percentage is null where the mean size is within the margin. Agreement between methods doesn't show that they're right.", "quantities": [{"quantity": "the peak stress, in GPa", "methods_and_checks": ["The ideal strength is the first peak of the true stress against the engineering strain, along a path that keeps the cell's periodicity and the symmetry that the load leaves. It is an upper bound for a crystal with no defects, and real ones usually fail far below it. Each functional followed its own path in VASP 6.6.1 (a patched build), but any value of HSE06's is an estimate from a single point. Values of this sort haven't been checked against measurements."], "members": [{"member": "wurtzite AlN", "r2SCAN": 42.4, "PBEsol": 40.2, "RPBE": 35.9, "HSE06": 42.6}, {"member": "wurtzite ZnO", "r2SCAN": 25.0, "PBEsol": 23.7, "RPBE": 17.3, "HSE06": 23.8}, {"member": "wurtzite GaN", "note": "In r²SCAN the path becomes unstable at very roughly 12.9% strain and 33.7 GPa, which is 97% of its highest stress, by a long elastic wave that runs along about (1, 0, 0) in x, y and z and moves the atoms along (1, 0, 0). The tests place it only between 33.0 and 34.5 GPa. Beyond that the crystal would leave this path. It may fail there, or turn into a less symmetric form that carries more, which wasn't followed.", "r2SCAN": 34.7, "PBEsol": 33.4, "RPBE": 27.1, "HSE06": 35.6}], "agreement": {"margin": 0.2, "all methods": {"on_each_member's_sign": {"agree": 3, "disagree": 0}, "on_each_pair's_order": {"agree": 3, "disagree": 0}}, "PBEsol against r2SCAN": {"on_each_member's_sign": {"agree": 3, "disagree": 0}, "on_each_pair's_order": {"agree": 3, "disagree": 0}, "mean_difference": -1.6, "mean_absolute_difference_as_percent_of_the_mean_size": 4.7, "mean_absolute_difference_in_changes_between_members_as_percent_of_their_mean_size": 5.2}, "RPBE against r2SCAN": {"on_each_member's_sign": {"agree": 3, "disagree": 0}, "on_each_pair's_order": {"agree": 3, "disagree": 0}, "mean_difference": -7.27, "mean_absolute_difference_as_percent_of_the_mean_size": 21.4, "mean_absolute_difference_in_changes_between_members_as_percent_of_their_mean_size": 6.9}, "HSE06 against r2SCAN": {"on_each_member's_sign": {"agree": 3, "disagree": 0}, "on_each_pair's_order": {"agree": 3, "disagree": 0}, "mean_difference": -0.0333, "mean_absolute_difference_as_percent_of_the_mean_size": 2.3, "mean_absolute_difference_in_changes_between_members_as_percent_of_their_mean_size": 12.1}}}, {"quantity": "the strain at the peak, in per cent", "methods_and_checks": ["The ideal strength is the first peak of the true stress against the engineering strain, along a path that keeps the cell's periodicity and the symmetry that the load leaves. It is an upper bound for a crystal with no defects, and real ones usually fail far below it. Each functional followed its own path in VASP 6.6.1 (a patched build), but any value of HSE06's is an estimate from a single point. Values of this sort haven't been checked against measurements."], "members": [{"member": "wurtzite AlN", "r2SCAN": 16.0, "PBEsol": 16.0, "RPBE": 16.0}, {"member": "wurtzite ZnO", "r2SCAN": 13.5, "PBEsol": 13.3, "RPBE": 11.4}, {"member": "wurtzite GaN", "note": "In r²SCAN the path becomes unstable at very roughly 12.9% strain and 33.7 GPa, which is 97% of its highest stress, by a long elastic wave that runs along about (1, 0, 0) in x, y and z and moves the atoms along (1, 0, 0). The tests place it only between 33.0 and 34.5 GPa. Beyond that the crystal would leave this path. It may fail there, or turn into a less symmetric form that carries more, which wasn't followed.", "r2SCAN": 16.0, "PBEsol": 16.0, "RPBE": 14.0}], "agreement": {"margin": 2.0, "all methods": {"on_each_member's_sign": {"agree": 3, "disagree": 0}, "on_each_pair's_order": {"agree": 2, "disagree": 0, "too_close_to_tell": 1}}, "PBEsol against r2SCAN": {"on_each_member's_sign": {"agree": 3, "disagree": 0}, "on_each_pair's_order": {"agree": 2, "disagree": 0, "too_close_to_tell": 1}, "mean_difference": -0.0667, "mean_absolute_difference_as_percent_of_the_mean_size": 0.4, "mean_absolute_difference_in_changes_between_members_as_percent_of_their_mean_size": null}, "RPBE against r2SCAN": {"on_each_member's_sign": {"agree": 3, "disagree": 0}, "on_each_pair's_order": {"agree": 2, "disagree": 0, "too_close_to_tell": 1}, "mean_difference": -1.37, "mean_absolute_difference_as_percent_of_the_mean_size": 9.0, "mean_absolute_difference_in_changes_between_members_as_percent_of_their_mean_size": null}}}]}